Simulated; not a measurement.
{"formula": "Ba3Sr2Ti5O15", "space_group": "C2/m", "property": "relaxed structure and ground state", "method": {"name": "r²SCAN+D4", "program": "dft", "in_general": "The crystal is relaxed with density functional theory in a plane-wave PAW code, using r²SCAN+D4, with spin. That is r²SCAN, a meta-GGA functional, with the D4 correction for dispersion forces. DFT starts from a learned potential's guess (PET-MAD or PET-OMat) where that lies near the starting structure, and from the starting structure too where the guess goes far. A few collinear magnetic orders are tried wherever a moment survives, and the relaxation keeps the starting symmetry unless such an order lowers it. All this is at 0 K, for perfectly ordered crystals, without zero-point energy, spin–orbit coupling or a Hubbard U. D4 adds an attraction between pairs of atoms, whose strength goes by their elements, their numbers of neighbours and their estimated charges, and a term for triples. For many elements the pairs' strength can change abruptly with the number of neighbours, which put steps of up to 40 meV per atom in the energies of their measured crystals as we scaled the cells. Such steps turned up with Be, Na, Mg, K, Ca, Cr, Mn, Fe, Co, Ni, Rb, Sr, Tc, Ru, Pd, In, Sn, Cs, Ba, Eu, Re, Os, Tl and Pb, though seldom with some of them. Smaller ones, of up to about 7 meV per atom, also turned up with some of the other elements, most often Mo and W.", "caveats": ["The real crystal has Ba and Sr at random. This is an ordered model of it, in a supercell of five formula units, which isn't cubic."]}, "notes": ["The dispersion term of r²SCAN+D4 can change abruptly with an atom's number of neighbours. As we scaled measured crystals' cells, this put steps of up to 14 meV per atom in the energies of some with Sr, and of up to 10 meV per atom in the energies of some with Ba. We didn't check this crystal or its elements' references for such a step. One could make its cell and energy wrong."], "values": {"volume_Å3_per_atom": 12.34, "density_g_per_cm3": 5.74, "formation_energy_eV_per_atom": -3.473, "band_gap_eV": 2.21, "least_direct_gap_eV": 2.33, "magnetic_order": "none"}, "structure": {"cell": {"a": 16.756, "b": 5.59, "c": 6.847, "beta": 105.8}, "sites": [["Ba", "2a", 0, 0, 0], ["Ba", "4i", 0.4002, 0, 0.6016], ["Sr", "4i", 0.1997, 0, 0.8005], ["Ti", "2c", 0, 0, 0.5], ["Ti", "4i", 0.2011, 0, 0.2999], ["Ti", "4i", 0.3978, 0, 0.0995], ["O", "2b", 0, 0.5, 0], ["O", "4f", 0.25, 0.25, 0.5], ["O", "4i", 0.1006, 0, 0.3996], ["O", "4i", 0.2993, 0, 0.1988], ["O", "8j", 0.0523, 0.2475, 0.7002], ["O", "8j", 0.1533, 0.2504, 0.0971]], "relaxed_in": "r²SCAN+D4", "starting_structure": "a guess, made by putting Sr on some of the Ba sites of a supercell of BaTiO3", "before_relaxation": {"space_group": "C2/m", "cell": {"a": 16.793, "b": 5.598, "c": 6.856, "beta": 105.79}, "sites": [["Ba", "2a", 0, 0, 0], ["Ba", "4i", 0.4, 0, 0.6], ["Sr", "4i", 0.2, 0, 0.8], ["Ti", "2c", 0, 0, 0.5], ["Ti", "4i", 0.2, 0, 0.3], ["Ti", "4i", 0.4, 0, 0.1], ["O", "2b", 0, 0.5, 0], ["O", "4f", 0.25, 0.25, 0.5], ["O", "4i", 0.1, 0, 0.4], ["O", "4i", 0.3, 0, 0.2], ["O", "8j", 0.05, 0.25, 0.7], ["O", "8j", 0.15, 0.25, 0.1]]}}, "notes_on_the_results": {"notes": ["Relaxed Ba₃Sr₂Ti₅O₁₅: space group C2/m, 25 atoms in the primitive cell, 12.34 Å³ per atom, 5.74 g/cm³", "Neighbours: Ba1 and Ba2 have 12 O at 2.78 to 2.84 Å [BaO₁₂ cuboctahedron]. Sr has 12 O at 2.75 to 2.80 Å [SrO₁₂ cuboctahedron]. Ti1, Ti2 and Ti3 have 6 O at 1.95 to 2.01 Å [TiO₆ octahedron]. O1 has 2 Ti at 2.01 Å (180° apart) and 4 Ba (2 at 2.78 and 2 at 2.80 Å). O2 and O6 have 2 Ti at 1.97 to 1.98 Å (178 to 180° apart), 2 Ba at 2.80 to 2.84 Å and 2 Sr at 2.75 to 2.80 Å. O3 and O5 have 2 Ti at 1.98 to 1.99 Å (179 to 180° apart), 1 Sr at 2.75 to 2.79 Å and 3 Ba at 2.79 to 2.83 Å. O4 has 2 Ti at 1.95 Å (180° apart), 3 Sr (1 at 2.78 and 2 at 2.80 Å) and 1 Ba at 2.81 Å. The shortest Sr–Ti distance is 3.39 Å, Ba–Ti 3.41 Å, Ti–Ti 3.90 Å, Ba–Sr 3.94 Å, Ba–Ba 3.95 Å and Sr–Sr 3.95 Å.", "Formation energy: −3.473 eV per atom, from bcc Ba (space group Im-3m), fcc Sr (space group Fm-3m, ferromagnetic in r²SCAN+D4, unlike the real metal; the moments lower it by about 8 meV per atom), ω-Ti (space group P6/mmm; r²SCAN+D4 puts this form 18 meV per atom lower than hcp Ti) and O₂ molecules.", "Magnetism: no moments survive from a start with parallel spins.", "Band gap (r²SCAN+D4): 2.21 eV, indirect, from the zone-boundary point k = (1, 0, −0.5) to Γ. The least direct gap is 2.33 eV, at a point near k = (0.1, 0.06, 0.11). Here k is in the reciprocal axes of the conventional cell."]}, "run_times": {"this_calculation": ["The learned potential PET-MAD, first guess at the structure, which DFT may not use (25 atoms): 16 s on 4 vCPUs (AMD EPYC).", "r²SCAN+D4 single point, 2 runs (25 atoms): 9 s (147 k-points) and 11 s (36 k-points, spin-polarised) on 16 vCPUs.", "r²SCAN+D4 relaxation (25 atoms, 36 k-points, 5 steps): 9 s on 16 vCPUs (AMD EPYC).", "r²SCAN+D4 single point with band energies, 3 runs (25 atoms, 36 k-points): from 8 s (bands at 72 k-points) to 10 s (bands at 86 k-points) on 16 vCPUs (AMD EPYC), summing to 26 s.", "r²SCAN+D4 single point with band energies (25 atoms, 36 k-points, bands at 10 k-points): 20 s on 4 vCPUs (Intel Xeon).", "Together these used 17 vCPU-minutes."]}}